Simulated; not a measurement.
{"material": "Pna2₁ MgGeN₂(010) on I-4 Cu₂ZnSnS₄(100)", "family": "junctions of semiconductors and insulators", "design": {"substrate": "Cu2ZnSnS4", "film": "MgGeN2", "fit": 1}, "method": "One abrupt interface between two stoichiometric slabs in vacuum, at 0 K, with the film strained to the substrate. Indices are on the axes of each space group's standard setting. Each crystal was relaxed beforehand in r²SCAN+rVV10 in VASP. The learned potential PET-MAD ranked its faces and endings, and with D3 chose the arrangement, and but for magnetic metals and some other magnets set the film's thinning and inner displacements and each slab's far face, which DFT holds as they are. r²SCAN+rVV10 in our DFT code (PAW, 480 eV, dipole correction) relaxed up to 6 Å on each side of the interface, and the same atoms of each slab alone, for up to three pairs of endings. The values are those of the pair with the highest work of separation less the cost of its two cuts, which is the potential's less what the bare slabs gain in DFT. Band edges are those of the unstrained bulk crystals in HSE06, plus any spin–orbit shift from r²SCAN in VASP, lined up by the atoms' potentials in each slab's middle, and followed to the interface along any field there.", "check_against_measurements": {"summary": "The valence offsets were compared with published measurements on 103 pairs, whatever face was measured, and the conduction offsets on 40, many of them derived from measured gaps. They were 0.91 and 0.93 eV off (root mean square). Half of the valence offsets were within 0.38 eV, but 19 missed by over 1 eV, and the worst by 3.9 eV. Sorted afterwards, those with a face that is said to be made neutral by a partly filled plane, or with a warning of a field, did no better than predicting no change, and those with a gap of over 6 eV were about 1.2 eV off. The work and the dipole are unchecked. About a fifth of the library was added after this comparison: most of its magnets, ordered alloys and semimetals, every crystal of over 24 atoms, and those with Pr, Nd or a noble gas.", "properties": {"valence offset": {"bar": "missed, with a mean error in a change of 0.92 eV, against a bar of 0.35 and 1.76 for predicting no change", "least_change_taken_as_resolved": "0.95 eV"}, "conduction offset": {"bar": "missed, with a mean error in a change of 0.70 eV, against a bar of 0.35 and 1.42 for predicting no change", "least_change_taken_as_resolved": "0.95 eV"}}}, "warnings": ["Nothing tests how far the two crystals would react in time, or whether this interface could be grown. Other faces, endings or oxygen contents can give very different values."], "caution": "Some of these results are doubtful; see the notes after them.", "substrate": {"formula": "Cu2ZnSnS4", "space_group": "I-4", "lattice_lengths_A": [5.396, 5.396, 10.769], "face": "(100)", "cells_in_the_ending": 1, "outer_planes_before_relaxing": "S₂, Cu₂ZnSn at 1.4 Å, S₄ at 2.8 Å (the cut goes through a plane of S₄, and leaves it partly filled, with S₂)", "on_the_relaxed_bare_face": "each element's outermost atom lies at a depth of 0.0 Å for S, 1.2 Å for Sn, 1.4 Å for Zn and 1.6 Å for Cu", "hse06_gap_eV": 1.33, "r2scan_rvv10_gap_without_spin_orbit_coupling_eV": 0.49, "spin_orbit_coupling_included": true, "bare_ionisation_energy_eV": 5.67, "bare_electron_affinity_eV": 4.34}, "film": {"formula": "MgGeN2", "space_group": "Pna2_1", "lattice_lengths_A": [5.491, 6.593, 5.162], "face": "(010)", "cells_in_the_ending": 1, "outer_planes_before_relaxing": "MgGeN₂, MgGeN₂ at 1.8 Å", "on_the_relaxed_bare_face": "each element's outermost atom lies at a depth of 0.0 Å for N, 0.1 Å for Mg and 0.4 Å for Ge", "note": "The lattice lengths are the unstrained crystal's, and the bare levels the strained film's.", "hse06_gap_eV": 4.17, "r2scan_rvv10_gap_without_spin_orbit_coupling_eV": 3.33, "spin_orbit_coupling_included": true, "bare_ionisation_energy_eV": 6.55, "bare_electron_affinity_eV": 2.39}, "fit": "2 cells of MgGeN₂(010) on 1 of Cu₂ZnSnS₄(100), with [100] along [010], in 58.1 Å² and 168 atoms; the film is strained by +4.3% and −1.7% in the plane and −0.4% along its normal", "values": {"valence_offset_eV": -1.74, "conduction_offset_eV": 1.09, "work_of_separation_J_per_m2": 1.14, "shortest_distance_across_A": 1.7, "interface_dipole_eV": -0.86, "alignment": "straddling (type I), with the lower conduction edge in Cu₂ZnSnS₄ and the higher valence edge in Cu₂ZnSnS₄"}, "standard_errors": {"work_of_separation_J_per_m2": 0.02, "valence_offset_eV": 0.17, "conduction_offset_eV": 0.17, "interface_dipole_eV": 0.14, "shortest_distance_across_A": 0.04}, "definitions": {"valence_offset_eV": "The film's valence edge less the substrate's.", "conduction_offset_eV": "The film's conduction edge less the substrate's.", "work_of_separation_J_per_m2": "The energy to part the interface into two relaxed slabs, with the film still strained.", "shortest_distance_across_A": "The shortest distance between an atom of the substrate and one of the film.", "interface_dipole_eV": "How far joining raises the film's levels against the substrate's, from where a common vacuum level puts them.", "standard_errors": "Rough allowances for tied endings, a field in a slab, charge in r²SCAN's bands or a semimetal's gap on the k-mesh. They aren't statistical, and leave out the method's own error."}, "search": ["the learned potential PET-MAD, with D3's dispersion, relaxed 128 placings of 4 pairs of endings, and has a work of separation of 1.17 J/m² for this one", "Cu₂ZnSnS₄ ends, before relaxing and in one cell of its face, in S₂, Cu₂ZnSn at 1.4 Å, S₄ at 2.8 Å (the cut goes through a plane of S₄, and leaves it partly filled, with S₂)", "MgGeN₂ ends, before relaxing and in one cell of its face, in MgGeN₂, MgGeN₂ at 1.8 Å"], "other_endings": ["in the same DFT with MgGeN₂ ending in another arrangement of the same planes, which ranks 0.02 J/m² behind: valence offset −2.08 eV, conduction offset +0.76 eV, dipole −1.15 eV and work of separation 1.09 J/m², with a bare ionisation energy of 6.60 eV for MgGeN₂ and N–S nearest across (its joined cell's furthest atom, of Cu, moved 1.10 Å; less sure, for the start of a reaction or of mixing)", "in the same DFT with Cu₂ZnSnS₄ ending in another arrangement of the same planes and MgGeN₂ ending in another arrangement of the same planes, which ranks 0.22 J/m² behind: valence offset −1.71 eV, conduction offset +1.13 eV, dipole −1.65 eV and work of separation 0.84 J/m², with a bare ionisation energy of 6.54 eV for Cu₂ZnSnS₄, a bare ionisation energy of 6.60 eV for MgGeN₂ and N–Cu nearest across (its joined cell's furthest atom, of Cu, moved 1.52 Å; less sure, for a rearranged joined cell)", "another pair of endings ties with the first, in this ranking or in the potential's alone, so its values could have come first"], "bonding": "shortest distance across 1.70 Å (N–S, the film's atom first); contacts within 1.17 times their covalent radii and 0.7 Å of both atoms' shortest: N–S 1.7 per nm² at 1.70 Å, N–Cu 3.4 per nm² at 2.00–2.11 Å, Ge–S 1.7 per nm² at 2.25 Å, N–Sn 1.7 per nm² at 2.28 Å, Mg–S 3.4 per nm² at 2.35–2.45 Å, Ge–Cu 1.7 per nm² at 2.48 Å", "structure": {"cell_A": [[5.396, 0.0, 0.0], [0.0, 10.769, 0.0], [0.0, 0.0, 57.6]], "symbols": "S S Cu Cu Zn Sn S S S S Cu Cu Zn Sn S S S S Cu Cu Zn Sn S S S S Cu Cu Zn Sn S S S S Cu Cu Zn Sn S S S S Cu Cu Zn Sn S S S S Cu Cu Zn Sn S S S S Cu Cu Zn Sn S S S S Cu Cu Zn Sn S S N Mg Ge N N Ge Mg N N Mg Ge N N Ge Mg N N Mg Ge N N Ge Mg N N Mg Ge N N Ge Mg N N Mg Ge N N Ge Mg N N Mg Ge N N Ge Mg N N Mg Ge N N Ge Mg N N Mg Ge N N Ge Mg N N Mg Ge N N Ge Mg N N Mg Ge N N Ge Mg N N Mg Ge N N Ge Mg N N Mg Ge N N Ge Mg N", "substrate_atoms": 72, "positions_from_the_learned_potential_A": [[3.37, 6.27, 7.36], [1.84, 4.8, 7.26], [0.35, 10.39, 9.24], [2.26, 3.33, 8.85], [5.39, 5.52, 8.65], [2.12, 8.34, 8.47], [1.5, 1.41, 9.78], [4.07, 4.08, 9.93], [4.01, 9.3, 9.94], [1.25, 6.74, 10.16], [2.71, 5.37, 11.25], [5.34, 8.12, 11.4], [2.77, 10.75, 11.24], [0.04, 2.68, 11.33], [4.07, 6.67, 12.6], [1.29, 9.52, 12.61], [1.46, 4.08, 12.71], [4.01, 1.29, 12.73], [5.4, 0.0, 14.01], [2.7, 2.69, 14.01], [5.4, 5.38, 14.01], [2.7, 8.08, 14.01], [1.39, 1.3, 15.28], [3.97, 4.08, 15.31], [4.13, 9.47, 15.4], [1.31, 6.68, 15.43], [2.7, 5.38, 16.71], [5.4, 8.08, 16.71], [2.7, 0.0, 16.71], [5.4, 2.69, 16.71], [4.09, 6.68, 17.98], [1.27, 9.47, 18.01], [1.43, 4.08, 18.1], [4.0, 1.3, 18.13], [5.4, 0.0, 19.4], [2.7, 2.69, 19.4], [5.4, 5.38, 19.4], [2.7, 8.08, 19.4], [1.39, 1.3, 20.67], [3.97, 4.08, 20.71], [4.13, 9.47, 20.8], [1.31, 6.68, 20.83], [2.7, 5.38, 22.1], [5.4, 8.08, 22.1], [2.7, 0.0, 22.1], [5.4, 2.69, 22.1], [4.09, 6.68, 23.37], [1.27, 9.47, 23.41], [1.43, 4.08, 23.49], [4.0, 1.3, 23.53], [5.4, 0.0, 24.8], [2.7, 2.69, 24.8], [5.4, 5.38, 24.8], [2.7, 8.08, 24.8], [1.37, 1.28, 26.04], [4.02, 4.03, 26.09], [4.08, 9.53, 26.19], [1.24, 6.76, 26.21], [2.74, 5.45, 27.32], [0.07, 8.23, 27.56], [2.6, 10.76, 27.54], [5.35, 2.55, 27.56], [3.93, 6.89, 28.58], [1.22, 9.61, 28.98], [1.64, 3.9, 28.62], [3.88, 1.21, 29.1], [4.97, 10.51, 30.63], [2.76, 2.84, 30.36], [0.19, 5.56, 29.28], [3.1, 8.66, 30.39], [4.55, 4.2, 30.8], [1.45, 6.62, 30.85], [4.99, 9.15, 50.34], [3.18, 2.92, 50.19], [4.76, 0.05, 49.95], [3.17, 0.9, 50.08], [0.46, 0.88, 48.73], [2.22, 0.28, 48.61], [0.4, 2.98, 48.64], [2.3, 9.17, 48.49], [2.93, 1.09, 47.08], [4.86, 0.32, 46.93], [3.02, 2.98, 46.96], [4.79, 8.94, 46.84], [2.09, 8.93, 45.44], [0.32, 2.99, 45.32], [2.17, 0.31, 45.32], [0.26, 1.1, 45.2], [5.01, 9.18, 43.8], [3.09, 3.01, 43.69], [4.93, 0.3, 43.68], [3.16, 0.87, 43.56], [0.46, 0.87, 42.16], [2.23, 0.3, 42.04], [0.39, 3.01, 42.03], [2.32, 9.18, 41.92], [2.95, 1.1, 40.52], [4.87, 0.32, 40.4], [3.02, 2.99, 40.4], [4.78, 8.93, 40.28], [2.09, 8.93, 38.88], [0.32, 2.99, 38.76], [2.17, 0.31, 38.76], [0.26, 1.1, 38.64], [5.01, 9.18, 37.23], [3.09, 3.01, 37.12], [4.93, 0.3, 37.12], [3.16, 0.85, 37.01], [0.47, 0.88, 35.62], [2.22, 0.27, 35.51], [0.38, 3.02, 35.48], [2.27, 9.15, 35.37], [2.95, 1.08, 34.04], [4.85, 0.35, 33.89], [3.01, 2.92, 33.9], [4.75, 9.02, 33.81], [2.1, 9.21, 32.35], [0.22, 2.83, 32.25], [2.13, 0.57, 32.24], [0.15, 1.01, 32.07], [4.99, 3.76, 50.34], [3.18, 8.31, 50.19], [4.76, 5.43, 49.95], [3.17, 6.28, 50.08], [0.46, 6.26, 48.73], [2.22, 5.67, 48.61], [0.4, 8.37, 48.64], [2.3, 3.79, 48.49], [2.93, 6.48, 47.08], [4.86, 5.7, 46.93], [3.02, 8.37, 46.96], [4.79, 3.55, 46.84], [2.09, 3.55, 45.44], [0.32, 8.37, 45.32], [2.17, 5.7, 45.32], [0.26, 6.48, 45.2], [5.01, 3.8, 43.8], [3.09, 8.4, 43.69], [4.93, 5.68, 43.68], [3.16, 6.25, 43.56], [0.46, 6.25, 42.16], [2.23, 5.68, 42.04], [0.39, 8.4, 42.03], [2.32, 3.8, 41.92], [2.95, 6.48, 40.52], [4.87, 5.7, 40.4], [3.02, 8.37, 40.4], [4.78, 3.55, 40.28], [2.09, 3.55, 38.88], [0.32, 8.37, 38.76], [2.17, 5.7, 38.76], [0.26, 6.48, 38.64], [5.01, 3.8, 37.23], [3.09, 8.4, 37.12], [4.93, 5.68, 37.12], [3.17, 6.25, 36.98], [0.5, 6.25, 35.59], [2.27, 5.7, 35.44], [0.37, 8.38, 35.5], [2.29, 3.81, 35.35], [3.02, 6.47, 33.89], [5.04, 5.8, 33.76], [3.0, 8.4, 33.83], [4.75, 3.57, 33.75], [2.04, 3.25, 32.3], [0.26, 8.75, 32.24], [2.77, 5.2, 32.18], [0.33, 6.92, 32.09]], "relaxed_positions_A": [[3.37, 6.27, 7.36], [1.84, 4.8, 7.26], [0.35, 10.39, 9.24], [2.26, 3.33, 8.85], [5.39, 5.52, 8.65], [2.12, 8.34, 8.47], [1.5, 1.41, 9.78], [4.07, 4.08, 9.93], [4.01, 9.3, 9.94], [1.25, 6.74, 10.16], [2.71, 5.37, 11.25], [5.34, 8.12, 11.4], [2.77, 10.75, 11.24], [0.04, 2.68, 11.33], [4.07, 6.67, 12.6], [1.29, 9.52, 12.61], [1.46, 4.08, 12.71], [4.01, 1.29, 12.73], [5.4, 0.0, 14.01], [2.7, 2.69, 14.01], [5.4, 5.38, 14.01], [2.7, 8.08, 14.01], [1.39, 1.3, 15.28], [3.97, 4.08, 15.31], [4.13, 9.47, 15.4], [1.31, 6.68, 15.43], [2.7, 5.38, 16.71], [5.4, 8.08, 16.71], [2.7, 0.0, 16.71], [5.4, 2.69, 16.71], [4.09, 6.68, 17.98], [1.27, 9.47, 18.01], [1.43, 4.08, 18.1], [4.0, 1.3, 18.13], [5.4, 0.0, 19.4], [2.7, 2.69, 19.4], [5.4, 5.38, 19.4], [2.7, 8.08, 19.4], [1.39, 1.3, 20.67], [3.97, 4.08, 20.71], [4.13, 9.47, 20.8], [1.31, 6.68, 20.83], [2.7, 5.38, 22.1], [5.4, 8.08, 22.1], [2.7, 0.0, 22.1], [5.4, 2.69, 22.1], [4.09, 6.68, 23.37], [1.27, 9.47, 23.41], [1.43, 4.08, 23.49], [4.0, 1.3, 23.53], [5.4, 0.0, 24.8], [2.7, 2.69, 24.8], [5.4, 5.38, 24.8], [2.7, 8.08, 24.8], [1.37, 1.28, 26.05], [4.03, 4.01, 26.09], [4.09, 9.53, 26.2], [1.24, 6.76, 26.21], [2.72, 5.42, 27.29], [0.03, 8.22, 27.58], [2.58, 10.75, 27.53], [5.34, 2.54, 27.58], [3.9, 6.86, 28.6], [1.21, 9.59, 28.98], [1.66, 3.89, 28.63], [3.85, 1.18, 29.13], [5.0, 10.54, 30.65], [2.77, 2.76, 30.42], [0.2, 5.55, 29.27], [3.08, 8.63, 30.39], [4.54, 4.17, 30.79], [1.45, 6.6, 30.87], [4.99, 9.15, 50.36], [3.18, 2.93, 50.21], [4.76, 0.05, 49.97], [3.17, 0.9, 50.1], [0.46, 0.88, 48.75], [2.22, 0.29, 48.63], [0.39, 2.99, 48.66], [2.3, 9.17, 48.51], [2.93, 1.1, 47.1], [4.86, 0.32, 46.95], [3.01, 2.99, 46.98], [4.79, 8.94, 46.86], [2.08, 8.94, 45.47], [0.32, 2.99, 45.34], [2.17, 0.32, 45.34], [0.26, 1.1, 45.22], [5.01, 9.19, 43.82], [3.08, 3.02, 43.71], [4.93, 0.3, 43.7], [3.15, 0.87, 43.59], [0.45, 0.87, 42.18], [2.23, 0.3, 42.06], [0.39, 3.02, 42.05], [2.31, 9.18, 41.95], [2.95, 1.1, 40.54], [4.87, 0.32, 40.42], [3.02, 2.99, 40.42], [4.78, 8.94, 40.3], [2.08, 8.94, 38.9], [0.32, 2.99, 38.78], [2.17, 0.32, 38.78], [0.26, 1.1, 38.66], [5.01, 9.19, 37.25], [3.08, 3.02, 37.15], [4.93, 0.3, 37.14], [3.15, 0.86, 37.03], [0.46, 0.89, 35.64], [2.21, 0.27, 35.53], [0.37, 3.03, 35.5], [2.27, 9.15, 35.38], [2.95, 1.08, 34.05], [4.85, 0.35, 33.9], [3.0, 2.93, 33.92], [4.74, 9.03, 33.82], [2.09, 9.23, 32.36], [0.22, 2.84, 32.26], [2.14, 0.58, 32.23], [0.16, 1.02, 32.11], [4.99, 3.77, 50.36], [3.18, 8.31, 50.21], [4.76, 5.44, 49.97], [3.17, 6.28, 50.1], [0.46, 6.27, 48.75], [2.22, 5.67, 48.63], [0.39, 8.37, 48.66], [2.3, 3.79, 48.51], [2.93, 6.48, 47.1], [4.86, 5.71, 46.95], [3.01, 8.37, 46.98], [4.79, 3.55, 46.86], [2.08, 3.55, 45.47], [0.32, 8.38, 45.34], [2.17, 5.7, 45.34], [0.26, 6.49, 45.22], [5.01, 3.8, 43.82], [3.08, 8.4, 43.71], [4.93, 5.69, 43.7], [3.15, 6.26, 43.59], [0.45, 6.26, 42.18], [2.23, 5.69, 42.06], [0.39, 8.4, 42.05], [2.31, 3.8, 41.95], [2.95, 6.49, 40.54], [4.87, 5.7, 40.42], [3.02, 8.37, 40.42], [4.78, 3.55, 40.3], [2.08, 3.55, 38.9], [0.32, 8.38, 38.78], [2.17, 5.7, 38.78], [0.26, 6.49, 38.66], [5.01, 3.8, 37.25], [3.08, 8.4, 37.15], [4.93, 5.69, 37.14], [3.17, 6.26, 37.0], [0.49, 6.26, 35.61], [2.27, 5.7, 35.46], [0.37, 8.38, 35.51], [2.28, 3.81, 35.38], [3.02, 6.48, 33.9], [5.05, 5.81, 33.77], [2.99, 8.41, 33.84], [4.75, 3.57, 33.77], [2.04, 3.27, 32.32], [0.25, 8.76, 32.24], [2.8, 5.2, 32.17], [0.3, 6.94, 32.07]], "largest_force_eV_per_A": 0.021}, "notes_on_the_results": {"known_limit": "Our DFT code often warns that a k-mesh, which is shifted off Γ, lacks the crystal's symmetry. For 107 bulk crystals with that warning, the HSE06 gaps were within 0.1 eV of VASP's. Its effect on the slabs is untested. ", "warnings": ["Cu₂ZnSnS₄'s bare levels, and so the dipole, are those of its partly filled plane, and may be far from a real surface's. So may the line-up, where the crystals hardly bond."]}, "run_times": ["structure search with the learned potential PET-MAD and D3 (168 atoms): 640 s on 16 vCPUs (AMD EPYC).", "r²SCAN+rVV10 potentials and edges of a bulk crystal in our DFT code, 2 runs (8 to 16 atoms): 9 to 14 s each on 16 vCPUs (AMD EPYC).", "HSE06 band edges of a bulk crystal in our DFT code, 2 runs (8 to 16 atoms): 14 to 19 s each on 16 vCPUs (AMD EPYC).", "r²SCAN+rVV10 relaxation of a slab in our DFT code, 7 runs (72 to 168 atoms): 92 to 1,333 s each on 16 vCPUs (AMD EPYC, Intel Xeon).", "r²SCAN+rVV10 single point of a slab in our DFT code, 7 runs (72 to 168 atoms): 25 to 723 s each on 16 vCPUs (AMD EPYC, Intel Xeon)."]}